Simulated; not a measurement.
{"property": "how strain changes a point defect's energies", "host": "α-quartz", "formula": "SiO2", "defect": "Mg on a site of Si paired with a vacancy of O", "symbol": "Mg_Si–v_O", "method": "Plane-wave PAW DFT, in a supercell of 144 sites with one k-point away from Γ, Gaussian smearing of 0.01 eV and no symmetry, at 0 K and without vibrations, dispersion or spin–orbit coupling. Each charge starts from its own lowest site, structure and spin, which a search of many sites, rebonded shapes and random moves had found in r²SCAN and HSE06, without strain and with an older build. HSE06 relaxed the atoms to 0.005 eV/Å without strain, and to 0.01 at each strain of the series. DD-r²SCAN and r²SCAN each moved the atoms again, without strain. Each method has its own lattice and elastic constants, and its cutoff's middle is 510 eV in HSE06, 570 eV in DD-r²SCAN and 570 eV in r²SCAN. DD-r²SCAN is a dielectric-dependent global hybrid on r²SCAN, whose 41.7% of exact exchange is the inverse of r²SCAN's optical permittivity. G₀W₀ gives only the slope of the host's gap, on r²SCAN's orbitals and lattice and among 4×4×2 k-points, and warned that its gap or screening isn't converged. Each relaxed cell was searched for lower electronic states, with an open shell's net spin held. A strained one starts from the unstrained structure and magnetic order, so another form may come lower under strain. Dipoles come from the stress less the perfect supercell's, averaged over the defect's own symmetry. Charged formation energies have Kumagai and Oba's correction, with r²SCAN's static permittivity and its slope in the strain. Their dipoles take the band edge's own slope, in place of the program's estimated offset.", "known_error": "Against measurements, and as a share of their mean size, HSE06 missed the volumes of 12 dopants in Si, Ge, GaAs and diamond by 20% on average, the pressure shifts of 16 levels in Si, Ge, GaAs and InP by 19%, and the traceless dipoles of 6 defects in Si and diamond by 26%, with every clear sign right. Most of those levels' shifts are largely the band's own. No other host was checked, and so no oxide or nitride.", "definitions": "Strain and stress are positive in tension. The conventional cell's a lies along x and its b in the plane of x and y, and tensors are listed as xx, yy, zz, yz, xz and xy. The elastic dipole is minus the formation energy's slope in the strain, with the atoms' chemical potentials fixed. The relaxation volume is that energy's slope in the pressure, where 1 Å³ is 6.24 meV/GPa. It's the crystal's change of volume at a fixed number of sites. An atom's listed neighbours are only its nearest, and may leave out bonds that are over about a tenth longer. So these volumes and the series leave out the new site that a vacancy's atom may take elsewhere, which its formation volume and enthalpy would include. A charged defect's values depend on where its electrons go, and have the Fermi level tied to the valence band's top unless they name the conduction band. Where a strain splits either edge, dipoles and slopes take its mean, while the series takes the highest valence state and the lowest conduction one. Under biaxial strain the crystal is a film on the named plane with a free face, and under uniaxial stress a bar along the named direction with free sides, both by linear elasticity. Slopes are for the printed orientation under each equivalent plane or direction. The series takes at each sign the one that lowers the energy most, as if the defect could turn. Each charge is oriented and turned by itself, so the difference of two charges' printed slopes needn't be a level's. The values hold only for the printed form and its copies under the host's symmetry. Any form on an unlike site or along an unlike bond wasn't strained, though it can lie close in energy and have slopes of the other sign.", "notes": ["In this host relaxation volumes, and the slopes that follow from them, can depend on the supercell's size. In r²SCAN a larger supercell changed 5 of 14 tested states' relaxation volumes in this host by 12 to 26%.", "A charged state's volume from the pressure series' energies is rough in this host. A level that involves a strongly relaxed state can depend on the cell. ", "By the search it can also take the charge +1 and +2, at which it wasn't strained.", "All the methods share a supercell and k-point that needn't have the host's symmetry. Where an unpaired electron has nearly equal orbitals to choose from, that can pick one or turn the dipole.", "At a volume change of +1.5% in HSE06, the charge 0 may have changed its form, as an atom moved 0.75 Å.", "At a biaxial strain of +1% in HSE06, the charge 0 may have changed its form, as an atom moved 0.78 Å and its energy is 27 meV lower than the stresses account for.", "At a uniaxial strain of +1% in HSE06, the charge 0 may have changed its form, as an atom moved 0.68 Å and its energy is 16 meV lower than the stresses account for.", "The series has no value for the charge 0 at a biaxial strain of +2%, since the whole supercell distorted, so the strained host may not be stable around it.", "In HSE06 the relaxation volume of the charge 0 is 14.0 Å³ by the energies at the two pressures, against 7.8 by the stress, so it's unsure or changes quickly with the volume."], "host_crystal": {"space_group": "P3_221", "a_b_c_Å": {"HSE06": [4.982, 4.982, 5.467], "DD-r²SCAN": [4.904, 4.904, 5.392], "r²SCAN": [4.919, 4.919, 5.416]}, "volume_per_atom_Å3": {"HSE06": 13.06, "DD-r²SCAN": 12.48, "r²SCAN": 12.61}, "bulk_modulus_GPa": {"HSE06": 32, "DD-r²SCAN": 36, "r²SCAN": 38}, "elastic_constants_in_HSE06_GPa": {"C11": 87, "C12": -3, "C13": 7, "C14": 20, "C24": -20, "C33": 94, "C44": 55, "C56": 20, "C66": 45}, "band_gap_eV": {"HSE06": 7.7, "DD-r²SCAN": 10.63, "r²SCAN": 6.61}, "gap_under_pressure_meV_per_GPa": {"HSE06": 105.0, "DD-r²SCAN": 129.0, "r²SCAN": 93.1, "G₀W₀": 77.2}, "dipole_to_add_per_unit_charge_for_the_conduction_band_in_HSE06_eV": [3.5, 3.5, 3.0, 0.0, 0.0, 0.0]}, "states": [{"charge": 0, "net_spin_μB": 0, "structure_in_HSE06": {"point_group_within_0.1_Å": "1", "in_words": "One Mg has 3 O at 1.81 to 1.84 Å, and lies 0.22 Å from a site of Si, which in the perfect crystal has 4 neighbours at a mean 1.61 Å. One Si lies between the sites, with 3 O at 1.58 to 1.60 Å and 1 O at 1.82 Å. A site of O, which in the perfect crystal has 2 neighbours at a mean 1.61 Å, is empty, with 1 Mg at 1.80 Å from its middle. A site of Si, which in the perfect crystal has 4 neighbours at a mean 1.61 Å, is empty, with 3 O at 1.75 to 1.90 Å from its middle. The host's other largest moves are O by 0.54 Å, O by 0.52 Å, O by 0.48 Å and O by 0.47 Å.", "nearest_atoms_Å": ["Si -1.35 1.22 -1.46", "Mg 1.18 -1.68 1.33", "O -1.71 1.83 -0.04", "O 0.17 1.45 -1.89", "O -1.69 -0.31 -1.56", "O -2.28 2.20 -2.68", "O -0.20 -1.85 2.49", "O 2.78 -1.23 2.09", "O 1.18 -2.52 -0.30"]}, "Bader_charges_and_volumes_in_HSE06": "Mg +1.75 e and 6.0 Å³; Si +3.32 e and 2.9 Å³; the perfect host's O -1.68 e and 18.2 Å³; the perfect host's Si +3.35 e and 2.7 Å³", "elastic_dipole_eV": {"HSE06": [4.7, -1.1, 0.9, 6.4, -2.0, -0.1], "DD-r²SCAN": [3.6, -0.1, 1.6, 7.1, -1.8, 0.5], "r²SCAN": [3.2, 0.4, 2.2, 6.8, -1.6, 0.7]}, "relaxation_volume_Å3": {"HSE06": 7.8, "DD-r²SCAN": 7.6, "r²SCAN": 8.0}, "slopes_of_the_formation_energy": {"meV_per_%_of_biaxial_strain": {"(0 0 1)": {"HSE06": -35, "DD-r²SCAN": -32, "r²SCAN": -31}}, "meV_per_%_of_strain_under_uniaxial_stress": {"[1 0 0]": {"HSE06": -23, "DD-r²SCAN": -5, "r²SCAN": -5}, "[1 1 0]": {"HSE06": -19, "DD-r²SCAN": -29, "r²SCAN": -29}, "[0 1 0]": {"HSE06": -7, "DD-r²SCAN": -7, "r²SCAN": -5}}}}, {"charge": -1, "net_spin_μB": 1, "structure_in_HSE06": {"point_group_within_0.04_Å": "1", "in_words": "One Mg has 3 O at 1.82 to 1.85 Å, and lies 0.25 Å from a site of Si, which in the perfect crystal has 4 neighbours at a mean 1.61 Å. A site of O, which in the perfect crystal has 2 neighbours at a mean 1.61 Å, is empty, with 1 Si at 1.61 Å and 1 Mg at 1.83 Å from its middle. The host's other largest moves are O by 0.55 Å, O by 0.39 Å, O by 0.37 Å and O by 0.30 Å. The largest moments, in μB, are 0.61 on Si and 0.10 on Mg.", "nearest_atoms_Å": ["Mg 0.01 0.67 0.64", "Si 1.00 -1.80 -1.26", "O -0.61 2.04 -0.38", "O -1.15 -0.15 1.82", "O 1.82 0.60 0.99", "O -0.83 3.32 -2.65", "O 4.16 -0.09 1.84"]}, "Bader_charges_and_volumes_in_HSE06": "Mg +1.74 e and 5.8 Å³", "elastic_dipole_eV": {"HSE06": [6.2, 3.2, 1.6, -2.3, 1.3, -2.2], "DD-r²SCAN": [6.5, 3.3, 1.4, -2.5, 1.4, -2.2], "r²SCAN": [6.4, 3.1, 1.4, -2.6, 1.4, -2.0]}, "relaxation_volume_Å3": {"HSE06": 19.1, "DD-r²SCAN": 17.4, "r²SCAN": 16.2}, "relaxation_volume_with_the_Fermi_level_at_the_conduction_band_Å3": {"HSE06": 2.3, "DD-r²SCAN": -3.3, "r²SCAN": 1.3}, "slopes_of_the_formation_energy": {"meV_per_%_of_biaxial_strain": {"(0 0 1)": {"HSE06": -92, "DD-r²SCAN": -96, "r²SCAN": -92}}, "meV_per_%_of_strain_under_uniaxial_stress": {"[1 0 0]": {"HSE06": -68, "DD-r²SCAN": -69, "r²SCAN": -66}, "[1 1 0]": {"HSE06": -7, "DD-r²SCAN": 0, "r²SCAN": 1}, "[0 1 0]": {"HSE06": -56, "DD-r²SCAN": -54, "r²SCAN": -49}}}}, {"charge": -2, "net_spin_μB": 0, "structure_in_HSE06": {"point_group_within_0.1_Å": "1", "in_words": "One Mg has 3 O at 1.89 to 1.90 Å and 1 Si at 2.68 Å, and lies 0.27 Å from a site of Si, which in the perfect crystal has 4 neighbours at a mean 1.61 Å. A site of O, which in the perfect crystal has 2 neighbours at a mean 1.61 Å, is empty, with 1 Mg at 1.36 Å and 1 Si at 1.41 Å from its middle. The host's other largest moves are O by 0.43 Å.", "nearest_atoms_Å": ["Mg 0.28 -0.57 0.27", "Si -1.06 1.15 -1.29", "O 0.33 -1.96 -1.02", "O -0.78 -1.19 1.72", "O 2.02 -0.32 0.98"]}, "Bader_charges_and_volumes_in_HSE06": "Mg +1.72 e and 5.6 Å³", "elastic_dipole_eV": {"HSE06": [6.0, -0.3, 1.8, 3.6, -0.6, -1.2], "DD-r²SCAN": [5.7, 0.3, 1.7, 3.7, -0.5, -1.2], "r²SCAN": [5.5, 0.6, 1.7, 3.5, -0.4, -1.1]}, "relaxation_volume_Å3": {"HSE06": 12.9, "DD-r²SCAN": 11.9, "r²SCAN": 11.3}, "relaxation_volume_with_the_Fermi_level_at_the_conduction_band_Å3": {"HSE06": -20.8, "DD-r²SCAN": -29.4, "r²SCAN": -18.5}, "slopes_of_the_formation_energy": {"meV_per_%_of_biaxial_strain": {"(0 0 1)": {"HSE06": -55, "DD-r²SCAN": -58, "r²SCAN": -57}}, "meV_per_%_of_strain_under_uniaxial_stress": {"[1 0 0]": {"HSE06": -46, "DD-r²SCAN": -40, "r²SCAN": -40}, "[1 1 0]": {"HSE06": -8, "DD-r²SCAN": -7, "r²SCAN": -6}, "[0 1 0]": {"HSE06": -25, "DD-r²SCAN": -27, "r²SCAN": -26}}}}], "levels": [{"transition": "(0/-1)", "notes": ["These charges' lowest forms are different centres, on unlike sites, along unlike axes or with their parts exchanged. So this level and its shifts hold only if the defect can move from one to the other."], "above_the_valence_band_eV": {"HSE06": 4.88, "DD-r²SCAN": 6.62, "r²SCAN": 4.0}, "growth_of_its_distance_from_the_valence_band_meV_per_GPa": {"HSE06": 71, "DD-r²SCAN": 61, "r²SCAN": 51}, "growth_of_its_distance_from_the_conduction_band_meV_per_GPa": {"HSE06": 35, "DD-r²SCAN": 68, "r²SCAN": 42}}, {"transition": "(-1/-2)", "notes": ["These charges' lowest forms are different centres, on unlike sites, along unlike axes or with their parts exchanged. So this level and its shifts hold only if the defect can move from one to the other."], "above_the_valence_band_eV": {"HSE06": 5.28, "DD-r²SCAN": 7.22, "r²SCAN": 4.46}, "growth_of_its_distance_from_the_valence_band_meV_per_GPa": {"HSE06": -39, "DD-r²SCAN": -34, "r²SCAN": -30}, "growth_of_its_distance_from_the_conduction_band_meV_per_GPa": {"HSE06": 144, "DD-r²SCAN": 163, "r²SCAN": 124}}], "agreement_of_the_methods": "Each of the defect's volumes and slopes has 3 methods. Of the 18 that aren't close to zero, they differ on the sign of 1 (the volume of the charge -1 at the conduction band), and their range is a median 14% of the largest size. They agree on the order of the charges' volumes.", "series_in_HSE06": {"hydrostatic_pressure": {"volume_change_%": [-1.5, 0.0, 1.5], "pressure_GPa": [0.52, 0.0, -0.45], "band_gap_eV": [7.754, 7.702, 7.649], "charge_0": {"change_in_formation_energy_meV": [21, 0, -63], "mean_distance_from_Mg_to_its_3_nearest_O_Å": [1.829, 1.828, 1.83], "mean_distance_from_an_empty_site_of_O_to_its_neighbours_less_any_that_has_left_its_site_Å": [1.808, 1.798, 1.735]}, "charge_-1": {"change_in_formation_energy_meV": [56, 0, -60], "mean_distance_from_Mg_to_its_3_nearest_O_Å": [1.838, 1.839, 1.84], "mean_distance_from_an_empty_site_of_O_to_its_neighbours_Å": [1.719, 1.721, 1.722]}, "charge_-2": {"change_in_formation_energy_meV": [40, 0, -47], "mean_distance_from_Mg_to_its_3_nearest_O_Å": [1.897, 1.898, 1.898], "mean_distance_from_an_empty_site_of_O_to_its_neighbours_Å": [1.385, 1.385, 1.384]}, "(0/-1)_between_different_centres_above_the_valence_band_eV": [4.912, 4.878, 4.881], "(-1/-2)_between_different_centres_above_the_valence_band_eV": [5.264, 5.28, 5.292]}, "biaxial_strain_on_(0 0 1)": {"strain_%": [-2.0, -1.0, 0.0, 1.0, 2.0], "stress_GPa": [-1.82, -0.88, 0.0, 0.78, 1.53], "volume_change_per_unit_strain": 1.85, "band_gap_eV": [7.834, 7.768, 7.702, 7.633, 7.55], "rise_of_the_valence_top_beyond_its_mean_slope_meV": [-1, -1, 0, 4, 21], "charge_0": {"change_in_formation_energy_meV": [40, 26, 0, -100, null], "mean_distance_from_Mg_to_its_3_nearest_O_Å": [1.832, 1.83, 1.828, 1.831, null], "mean_distance_from_an_empty_site_of_O_to_its_neighbours_less_any_that_has_left_its_site_Å": [1.813, 1.813, 1.798, 1.74, null]}, "charge_-1": {"change_in_formation_energy_meV": [169, 88, 0, -98, -213], "mean_distance_from_Mg_to_its_3_nearest_O_Å": [1.834, 1.836, 1.839, 1.841, 1.844], "mean_distance_from_an_empty_site_of_O_to_its_neighbours_Å": [1.71, 1.716, 1.721, 1.724, 1.728]}, "charge_-2": {"change_in_formation_energy_meV": [106, 56, 0, -65, -161], "mean_distance_from_Mg_to_its_3_nearest_O_Å": [1.897, 1.897, 1.898, 1.897, 1.897], "mean_distance_from_an_empty_site_of_O_to_its_neighbours_Å": [1.389, 1.387, 1.385, 1.383, 1.381]}, "(0/-1)_between_different_centres_above_the_valence_band_eV": [5.007, 4.94, 4.878, 4.88, null], "(-1/-2)_between_different_centres_above_the_valence_band_eV": [5.217, 5.247, 5.28, 5.312, 5.332]}, "uniaxial_stress_along_[1 0 0]_unless_another_is_named": {"strain_%": [-1.0, 0.0, 1.0], "stress_GPa": [-0.8, 0.0, 0.8], "volume_change_per_unit_strain": 0.89, "band_gap_eV": [7.733, 7.702, 7.657], "rise_of_the_valence_top_beyond_its_mean_slope_meV": [0, 0, 13], "charge_0": {"direction": ["[0 1 0]", null, "[1 0 0]"], "change_in_formation_energy_meV": [3, 0, -65], "mean_distance_from_Mg_to_its_3_nearest_O_Å": [1.829, 1.828, 1.831], "mean_distance_from_an_empty_site_of_O_to_its_neighbours_less_any_that_has_left_its_site_Å": [1.802, 1.798, 1.726]}, "charge_-1": {"direction": ["[1 1 0]", null, "[1 0 0]"], "change_in_formation_energy_meV": [5, 0, -84], "mean_distance_from_Mg_to_its_3_nearest_O_Å": [1.838, 1.839, 1.84], "mean_distance_from_an_empty_site_of_O_to_its_neighbours_Å": [1.743, 1.721, 1.732]}, "charge_-2": {"direction": ["[1 1 0]", null, "[1 0 0]"], "change_in_formation_energy_meV": [10, 0, -77], "mean_distance_from_Mg_to_its_3_nearest_O_Å": [1.898, 1.898, 1.898], "mean_distance_from_an_empty_site_of_O_to_its_neighbours_Å": [1.387, 1.385, 1.385]}, "(0/-1)_between_different_centres_above_the_valence_band_eV": [4.88, 4.878, 4.86], "(-1/-2)_between_different_centres_above_the_valence_band_eV": [5.285, 5.28, 5.287]}}, "run_times": ["HSE06 relaxation and search for lower states of the perfect supercell, in the DFT code (144 atoms): 24 s on one H200.", "HSE06 relaxation and search for lower states, in the DFT code, 4 runs (143 atoms): 25 to 53 s each on one H100.", "HSE06 relaxations and searches for lower states under strain of the perfect supercell, in the DFT code, 2 runs (144 atoms): 36 to 37 s each on one H100.", "HSE06 relaxations and searches for lower states under strain of the perfect supercell, in the DFT code, 3 runs (144 atoms): 38 to 68 s each on one H200.", "HSE06 relaxations and searches for lower states under strain, in the DFT code, 3 runs (143 atoms): 142 to 168 s each on one H100.", "DD-r²SCAN relaxation and search for lower states of the perfect supercell, in the DFT code (144 atoms): 47 s on one H200.", "DD-r²SCAN relaxation and search for lower states, in the DFT code, 3 runs (143 atoms): 36 to 44 s each on one H100.", "r²SCAN relaxation and search for lower states of the perfect supercell, in the DFT code (144 atoms): 97 s on 8 vCPUs (AMD EPYC).", "r²SCAN relaxation and search for lower states, in the DFT code, 3 runs (143 atoms): 120 to 228 s each on 8 vCPUs (AMD EPYC, Intel Xeon)."]}